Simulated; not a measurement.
{"formula": "FrCuF4", "space_group": "P4/mbm", "property": "Bader charges", "method": {"name": "r²SCAN, with Bader's analysis of the density", "program": "our DFT code", "known_error": "In our tests on over 100 crystals, our DFT code's and VASP's mean charges of an element differed by 0.01 e in the median, and by about 0.3 e at most, in perchlorates, where our DFT code's match a calculation with all the electrons."}, "notes": ["A Bader charge is not an oxidation state: in a salt it's usually smaller, and in an alloy it also counts how the atoms share the space.", "Our own script averages the atoms' charges, and gives any maximum of the density on a bond between two like atoms of a non-metal or metalloid to those atoms.", "The values leave out spin–orbit coupling.", "The remaining notes are on the crystal's structure and ground state.", "Nearly all the compounds of Fr from which the hull is built are copies of like elements' compounds, so a missing competing phase is likelier than usual.", "In our tests on oxides and fluorides of Cu or Ag that is beyond divalent, the gap in r²SCAN was typically 45 to 65% narrower than HSE06's, which may itself be too wide."], "values": {"mean_charges_e": {"Fr": 0.96, "Cu": 1.61, "F": -0.64}, "mean_basin_volumes_Å3": {"Fr": 37.8, "Cu": 8.0, "F": 14.6}}, "structure": {"cell": {"a": 5.857, "c": 6.073}, "sites": [["Fr", "2a", 0, 0, 0], ["Cu", "2c", 0, 0.5, 0.5], ["F", "4f", 0, 0.5, 0.2103], ["F", "4h", 0.2141, 0.7141, 0.5]], "relaxed_in": "r²SCAN", "starting_structure": "a guess, made by putting other elements into another crystal's structure, with its cell estimated from like compounds, by learned potentials and a fit to DFT's volumes"}, "ground_state": {"method": "r²SCAN", "program": "our DFT code", "energy_above_hull_meV_per_atom": 0, "magnetic_order": "none"}, "notes_on_the_results": {"notes": ["The remaining notes are on the crystal's structure and ground state.", "The crystal's relaxation began in space group P2_1/c with 12 atoms in the primitive cell, and ended within 0.03 Å of the higher symmetry of space group P4/mbm."]}, "run_times": {"this_property": ["Our DFT code, r²SCAN single point with Bader charges (12 atoms, 200 k-points): 44 s on 4 vCPUs (Intel Xeon)."]}}